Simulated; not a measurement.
{"material": "P-3m1 HfSe₂(0001) on P6₃mc GaN(0001)A", "family": "junctions of semiconductors and insulators", "design": {"substrate": "GaN", "film": "HfSe2", "fit": 1}, "method": "One abrupt interface between two stoichiometric slabs in vacuum, at 0 K, with the film strained to the substrate. Indices are on the axes of each space group's standard setting. Each crystal was relaxed beforehand in r²SCAN+rVV10 in VASP. The learned potential PET-MAD ranked its faces and endings, and with D3 chose the arrangement, and but for magnetic metals and some other magnets set the film's thinning and inner displacements and each slab's far face, which DFT holds as they are. r²SCAN+rVV10 in our DFT code (PAW, 480 eV, dipole correction) relaxed up to 6 Å on each side of the interface, and the same atoms of each slab alone, for up to three pairs of endings. The values are those of the pair with the highest work of separation less the cost of its two cuts, which is the potential's less what the bare slabs gain in DFT. Band edges are those of the unstrained bulk crystals in HSE06, plus any spin–orbit shift from r²SCAN in VASP, lined up by the atoms' potentials in each slab's middle, and followed to the interface along any field there.", "check_against_measurements": {"summary": "The valence offsets were compared with published measurements on 103 pairs, whatever face was measured, and the conduction offsets on 40, many of them derived from measured gaps. They were 0.91 and 0.93 eV off (root mean square). Half of the valence offsets were within 0.38 eV, but 19 missed by over 1 eV, and the worst by 3.9 eV. Sorted afterwards, those with a face that is said to be made neutral by a partly filled plane, or with a warning of a field, did no better than predicting no change, and those with a gap of over 6 eV were about 1.2 eV off. The work and the dipole are unchecked. About a fifth of the library was added after this comparison: most of its magnets, ordered alloys and semimetals, every crystal of over 24 atoms, and those with Pr, Nd or a noble gas.", "properties": {"valence offset": {"bar": "missed, with a mean error in a change of 0.92 eV, against a bar of 0.35 and 1.76 for predicting no change", "least_change_taken_as_resolved": "0.95 eV"}, "conduction offset": {"bar": "missed, with a mean error in a change of 0.70 eV, against a bar of 0.35 and 1.42 for predicting no change", "least_change_taken_as_resolved": "0.95 eV"}}}, "warnings": ["Nothing tests how far the two crystals would react in time, or whether this interface could be grown. Other faces, endings or oxygen contents can give very different values."], "caution": "Some of these results are doubtful; see the notes after them.", "substrate": {"formula": "GaN", "space_group": "P6_3mc", "lattice_lengths_A": [3.182, 3.182, 5.183], "face": "(0001)A", "cells_in_the_ending": 4, "outer_planes_before_relaxing": "N, Ga₄ at 2.0 Å, N₄ at 2.6 Å", "on_the_relaxed_bare_face": "each element's outermost atom lies at a depth of 0.0 Å for N and 1.1 Å for Ga", "hse06_gap_eV": 3.2, "r2scan_rvv10_gap_without_spin_orbit_coupling_eV": 2.32, "spin_orbit_coupling_included": true, "bare_ionisation_energy_eV": 7.56, "bare_electron_affinity_eV": 4.36}, "film": {"formula": "HfSe2", "space_group": "P-3m1", "lattice_lengths_A": [3.755, 3.755, 6.19], "face": "(0001)", "cells_in_the_ending": 1, "outer_planes_before_relaxing": "Se, Hf at 1.6 Å", "on_the_relaxed_bare_face": "each element's outermost atom lies at a depth of 0.0 Å for Se and 1.6 Å for Hf", "note": "The lattice lengths are the unstrained crystal's, and the bare levels the strained film's.", "hse06_gap_eV": 1.0, "r2scan_rvv10_gap_without_spin_orbit_coupling_eV": 0.78, "spin_orbit_coupling_included": true, "bare_ionisation_energy_eV": 5.77, "bare_electron_affinity_eV": 4.77}, "fit": "3 cells of HfSe₂(0001) on 4 of GaN(0001)A, with [01-10] along [11-20], in 35.1 Å² and 108 atoms; the film is strained by −2.1% and −2.1% in the plane and +1.9% along its normal", "values": {"valence_offset_eV": 2.58, "conduction_offset_eV": 0.38, "work_of_separation_J_per_m2": 0.85, "shortest_distance_across_A": 1.88, "interface_dipole_eV": 0.8, "alignment": "staggered (type II), with the lower conduction edge in GaN and the higher valence edge in HfSe₂"}, "standard_errors": {"valence_offset_eV": 0.18, "conduction_offset_eV": 0.18, "interface_dipole_eV": 0.18}, "definitions": {"valence_offset_eV": "The film's valence edge less the substrate's.", "conduction_offset_eV": "The film's conduction edge less the substrate's.", "work_of_separation_J_per_m2": "The energy to part the interface into two relaxed slabs, with the film still strained.", "shortest_distance_across_A": "The shortest distance between an atom of the substrate and one of the film.", "interface_dipole_eV": "How far joining raises the film's levels against the substrate's, from where a common vacuum level puts them.", "standard_errors": "Rough allowances for tied endings, a field in a slab, charge in r²SCAN's bands or a semimetal's gap on the k-mesh. They aren't statistical, and leave out the method's own error."}, "search": ["the learned potential PET-MAD, with D3's dispersion, relaxed 32 placings of 2 pairs of endings, and has a work of separation of 1.15 J/m² for this one", "GaN(0001)A is made neutral by a partly filled outer plane, and ends, before relaxing and in 4 cells of its face, in N, Ga₄ at 2.0 Å, N₄ at 2.6 Å", "HfSe₂ ends, before relaxing and in one cell of its face, in Se, Hf at 1.6 Å"], "other_endings": ["in the same DFT with GaN ending in Ga₃, N₄ at 0.6 Å, Ga₄ at 2.6 Å, which ranks 0.61 J/m² behind: valence offset +0.84 eV, conduction offset −1.36 eV, dipole +1.01 eV and work of separation 0.58 J/m², with a bare ionisation energy of 5.61 eV for GaN and Se–Ga nearest across (its joined cell's furthest atom, of Ga, moved 0.26 Å; less sure, for a field in a slab, next to no gap in the joined cell and states deep in a bare slab's gap)"], "bonding": "shortest distance across 1.88 Å (Se–N, the film's atom first); contacts within 1.17 times their covalent radii and 0.7 Å of both atoms' shortest: Se–N 2.9 per nm² at 1.88 Å, Hf–N 2.9 per nm² at 2.01 Å, Se–Ga 8.6 per nm² at 2.49–2.52 Å", "structure": {"cell_A": [[6.365, 0.0, 0.0], [-3.182, 5.512, 0.0], [0.0, 0.0, 60.48]], "symbols": "N N N Ga Ga Ga Ga N N N N Ga Ga Ga Ga N N N N Ga Ga Ga Ga N N N N Ga Ga Ga Ga N N N N Ga Ga Ga Ga N N N N Ga Ga Ga Ga N N N N Ga Ga Ga Ga N N N N Ga Ga Ga Ga N N N N Ga Ga Ga Ga N Se Hf Se Se Hf Se Se Hf Se Se Hf Se Se Hf Se Se Hf Se Se Hf Se Se Hf Se Se Hf Se Se Hf Se Se Hf Se Se Hf Se", "substrate_atoms": 72, "positions_from_the_learned_potential_A": [[3.21, 3.69, 7.37], [1.59, 0.89, 7.37], [-0.03, 3.69, 7.37], [1.59, 4.34, 7.98], [2.97, 1.96, 7.97], [-1.59, 4.59, 7.91], [0.22, 1.96, 7.98], [1.59, 4.61, 9.91], [3.2, 1.83, 9.91], [-1.59, 4.59, 9.93], [-0.01, 1.83, 9.91], [4.77, 0.92, 10.54], [3.21, 3.69, 10.54], [1.59, 0.89, 10.54], [-0.02, 3.69, 10.54], [4.77, 0.92, 12.49], [3.18, 3.67, 12.49], [1.59, 0.92, 12.49], [-0.0, 3.67, 12.49], [1.59, 4.59, 13.13], [3.18, 1.84, 13.13], [-1.59, 4.59, 13.13], [-0.0, 1.84, 13.13], [1.59, 4.59, 15.08], [3.18, 1.84, 15.08], [-1.59, 4.59, 15.08], [-0.0, 1.84, 15.08], [4.77, 0.92, 15.72], [3.18, 3.67, 15.72], [1.59, 0.92, 15.72], [-0.0, 3.67, 15.72], [4.77, 0.92, 17.67], [3.18, 3.67, 17.67], [1.59, 0.92, 17.67], [-0.0, 3.67, 17.67], [1.59, 4.59, 18.31], [3.18, 1.84, 18.31], [-1.59, 4.59, 18.31], [-0.0, 1.84, 18.31], [1.59, 4.59, 20.27], [3.18, 1.84, 20.27], [-1.59, 4.59, 20.27], [-0.0, 1.84, 20.27], [4.77, 0.92, 20.9], [3.18, 3.67, 20.9], [1.59, 0.92, 20.9], [-0.0, 3.67, 20.9], [4.77, 0.92, 22.86], [3.18, 3.67, 22.86], [1.59, 0.92, 22.86], [-0.0, 3.67, 22.86], [1.59, 4.59, 23.5], [3.18, 1.84, 23.5], [-1.59, 4.59, 23.5], [-0.0, 1.84, 23.5], [1.59, 4.61, 25.48], [3.18, 1.84, 25.48], [-1.59, 4.57, 25.47], [0.01, 1.84, 25.47], [4.78, 0.94, 26.06], [3.17, 3.68, 26.05], [1.59, 0.9, 26.04], [0.01, 3.67, 26.07], [4.79, 0.97, 28.07], [3.15, 3.67, 28.07], [1.59, 0.86, 28.01], [0.02, 3.67, 28.07], [1.58, 4.64, 28.62], [3.15, 1.82, 28.57], [-1.59, 4.54, 28.6], [0.05, 1.83, 28.7], [0.43, 1.78, 30.56], [3.84, 1.78, 53.11], [-0.4, 1.77, 51.52], [1.72, 5.45, 49.94], [3.84, 1.77, 46.76], [-0.4, 1.77, 45.17], [1.72, 5.44, 43.58], [3.84, 1.77, 40.45], [-0.4, 1.77, 38.86], [1.72, 5.44, 37.27], [3.88, 1.77, 34.24], [-0.44, 1.78, 32.4], [1.54, 5.17, 31.08], [0.66, 3.61, 53.11], [2.78, 3.61, 51.52], [1.72, 1.77, 49.94], [0.66, 3.61, 46.76], [2.78, 3.61, 45.17], [1.72, 1.77, 43.58], [0.66, 3.61, 40.45], [2.78, 3.61, 38.86], [1.72, 1.77, 37.27], [0.59, 3.48, 34.22], [2.79, 3.66, 32.85], [2.23, 1.79, 30.97], [-2.53, 5.45, 53.11], [-0.4, 5.44, 51.52], [-1.47, 3.61, 49.94], [-2.52, 5.45, 46.76], [-0.4, 5.44, 45.17], [-1.46, 3.61, 43.58], [-2.52, 5.45, 40.45], [-0.4, 5.44, 38.86], [-1.46, 3.61, 37.27], [0.6, 0.08, 34.22], [-0.4, 5.41, 32.83], [-1.65, 3.88, 31.07]], "relaxed_positions_A": [[3.21, 3.69, 7.37], [1.59, 0.89, 7.37], [-0.03, 3.69, 7.37], [1.59, 4.34, 7.98], [2.97, 1.96, 7.97], [-1.59, 4.59, 7.91], [0.22, 1.96, 7.98], [1.59, 4.61, 9.91], [3.2, 1.83, 9.91], [-1.59, 4.59, 9.93], [-0.01, 1.83, 9.91], [4.77, 0.92, 10.54], [3.21, 3.69, 10.54], [1.59, 0.89, 10.54], [-0.02, 3.69, 10.54], [4.77, 0.92, 12.49], [3.18, 3.67, 12.49], [1.59, 0.92, 12.49], [0.0, 3.67, 12.49], [1.59, 4.59, 13.13], [3.18, 1.84, 13.13], [-1.59, 4.59, 13.13], [0.0, 1.84, 13.13], [1.59, 4.59, 15.08], [3.18, 1.84, 15.08], [-1.59, 4.59, 15.08], [0.0, 1.84, 15.08], [4.77, 0.92, 15.72], [3.18, 3.67, 15.72], [1.59, 0.92, 15.72], [0.0, 3.67, 15.72], [4.77, 0.92, 17.67], [3.18, 3.67, 17.67], [1.59, 0.92, 17.67], [0.0, 3.67, 17.67], [1.59, 4.59, 18.31], [3.18, 1.84, 18.31], [-1.59, 4.59, 18.31], [0.0, 1.84, 18.31], [1.59, 4.59, 20.27], [3.18, 1.84, 20.27], [-1.59, 4.59, 20.27], [0.0, 1.84, 20.27], [4.77, 0.92, 20.9], [3.18, 3.67, 20.9], [1.59, 0.92, 20.9], [0.0, 3.67, 20.9], [4.77, 0.92, 22.86], [3.18, 3.67, 22.86], [1.59, 0.92, 22.86], [0.0, 3.67, 22.86], [1.59, 4.59, 23.5], [3.18, 1.84, 23.5], [-1.59, 4.59, 23.5], [0.0, 1.84, 23.5], [1.59, 4.61, 25.46], [3.18, 1.84, 25.46], [-1.59, 4.57, 25.45], [0.01, 1.84, 25.46], [4.78, 0.94, 26.08], [3.17, 3.68, 26.08], [1.59, 0.89, 26.06], [0.01, 3.68, 26.09], [4.79, 0.97, 28.05], [3.15, 3.68, 28.06], [1.6, 0.85, 28.0], [0.03, 3.68, 28.06], [1.58, 4.65, 28.68], [3.16, 1.83, 28.64], [-1.59, 4.54, 28.67], [0.05, 1.82, 28.69], [0.44, 1.79, 30.53], [3.77, 1.78, 53.19], [-0.47, 1.77, 51.6], [1.65, 5.45, 50.01], [3.78, 1.78, 46.83], [-0.46, 1.78, 45.24], [1.66, 5.45, 43.65], [3.78, 1.78, 40.53], [-0.46, 1.78, 38.94], [1.66, 5.45, 37.34], [3.95, 1.77, 34.24], [-0.31, 1.77, 32.4], [1.56, 5.17, 31.12], [0.59, 3.62, 53.19], [2.71, 3.61, 51.6], [1.65, 1.78, 50.01], [0.6, 3.61, 46.83], [2.72, 3.61, 45.24], [1.66, 1.77, 43.65], [0.6, 3.61, 40.53], [2.72, 3.61, 38.94], [1.66, 1.77, 37.34], [0.53, 3.57, 34.27], [2.7, 3.56, 32.87], [2.26, 1.79, 30.99], [-2.59, 5.46, 53.19], [-0.47, 5.45, 51.6], [-1.53, 3.62, 50.01], [-2.59, 5.45, 46.83], [-0.46, 5.45, 45.24], [-1.53, 3.61, 43.65], [-2.59, 5.45, 40.53], [-0.46, 5.45, 38.94], [-1.53, 3.61, 37.34], [0.54, -0.02, 34.28], [-0.49, 5.51, 32.86], [-1.63, 3.89, 31.1]], "largest_force_eV_per_A": 0.075}, "notes_on_the_results": {"warnings": ["The slab of GaN carries a field, by which its levels are put 1.23 eV lower at the interface than in its middle. The values are less sure for that.", "Alone, the slab of GaN has states deep in its gap, as a face that isn't fully reconstructed does. Its bare levels, the dipole and the work may therefore be far from a real surface's, and so may the line-up where the crystals hardly bond.", "The joined cell has next to no gap in r²SCAN, so the offsets depend on how the states there are filled.", "Alone, the slab of GaN has rearranged, moving an atom of N by 2.0 Å. Its bare levels are that slab's, and the work is measured against it."]}, "run_times": ["structure search with the learned potential PET-MAD and D3 (108 atoms): 286 s on 16 vCPUs (AMD EPYC).", "r²SCAN+rVV10 potentials and edges of a bulk crystal in our DFT code, 2 runs (3 to 4 atoms): 3 to 6 s each on 16 vCPUs (AMD EPYC, Intel Xeon).", "HSE06 band edges of a bulk crystal in our DFT code, 2 runs (3 to 4 atoms): 6 to 9 s each on 16 vCPUs (AMD EPYC, Intel Xeon).", "r²SCAN+rVV10 relaxation of a slab in our DFT code, 5 runs (36 to 108 atoms): 84 to 872 s each on 16 vCPUs (AMD EPYC, Intel Xeon).", "r²SCAN+rVV10 single point of a slab in our DFT code, 5 runs (36 to 108 atoms): 36 to 365 s each on 16 vCPUs (AMD EPYC, Intel Xeon)."]}